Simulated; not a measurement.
{"formula": "Rb2SiF6", "space_group": "P6_3mc", "property": "effective masses", "method": {"name": "r²SCAN without spin–orbit coupling or phonons, as the bare bands' conductivity masses, averaged over each edge's carriers at 300 K", "program": "The DFT code and BoltzTraP2 26.3.1", "known_error": "We have no test on bands as narrow as its holes', whose masses depend strongly on the functional, and whose real carriers often hop as small polarons, while in our tests the electrons' masses of 12 semiconductors were 8% off HSE06's."}, "notes": ["A carrier's mass is the harmonic mean over directions.", "The distance to the next band is the least at one k-point, among the states within 0.1 eV of the edge.", "A density-of-states mass gives the effective density of states at 300 K, and can lie under the conductivity mass where a band isn't parabolic.", "Values are capped at 50 mₑ. A heavier mass is only rough, and the interpolation's noise can make it far too light.", "The remaining notes are on the crystal's structure and ground state.", "The gap of a halide in r²SCAN is typically 25 to 35% too narrow, by our tests."], "caution": "Some of these results are doubtful; see the notes after them.", "structure": {"cell": {"a": 5.844, "c": 9.504}, "sites": [["Rb", "2a", 0, 0, 0], ["Rb", "2b", "1/3", "2/3", 0.2211], ["Si", "2b", "1/3", "2/3", 0.8393], ["F", "6c", 0.1949, 0.8051, 0.7387], ["F", "6c", 0.4699, 0.5301, 0.9439]], "relaxed_in": "r²SCAN", "starting_structure": "a guess, made by putting other elements into another crystal's structure, and relaxing or resizing it with learned potentials"}, "values": {"electron_mass_mₑ": 0.52, "electron_masses_by_direction_mₑ": {"in the ab plane": 0.53, "along c": 0.51}, "electron_density_of_states_mass_mₑ": 0.52, "effective_density_of_conduction_states_at_300_K_per_cm3": 9.4e+18, "conduction_bottom_at": "Γ", "distance_to_the_next_conduction_band_eV": 1.71, "hole_mass_mₑ": 41, "hole_masses_by_direction_mₑ": {"in the ab plane": 36, "along c": "over 50"}, "hole_density_of_states_mass_mₑ": 34, "effective_density_of_valence_states_at_300_K_per_cm3": 5e+21, "valence_top_at": "Γ", "distance_to_the_next_valence_band_eV": 0.0}, "ground_state": {"method": "r²SCAN", "program": "dft", "energy_above_hull_meV_per_atom": 0, "magnetic_order": "none"}, "notes_on_the_results": {"notes": ["Holes, whose edge lies at Γ: 36.4 mₑ in the ab plane and 54 along c, with a harmonic mean of 40.8. Their density-of-states mass, with all bands and valleys, is 34.2 mₑ. Two bands meet at the edge, to within 5 meV.", "A check of the slopes at some points suggests that the interpolation makes the holes about 12% too heavy."]}, "run_times": {"this_property": ["r²SCAN single point with band energies, 2 runs (18 atoms, 48 k-points): 31 s (bands at 24 k-points) and 36 s (bands at 23 k-points) on 4 vCPUs (Intel Xeon).", "r²SCAN single point with band energies, 3 runs (18 atoms, 48 k-points): from 11 s (bands at 47 k-points) to 69 s (bands at 320 k-points) on 16 vCPUs (Intel Xeon), summing to 1.9 min.", "BoltzTraP2, band interpolation and Boltzmann transport (18 atoms, 7 bands, 70 irreducible k-points): 6 s on 4 vCPUs (AMD EPYC).", "Together these used 36 vCPU-minutes."]}}